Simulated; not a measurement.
{"formula": "Ce2UOs3", "space_group": "R-3m", "property": "orbital make-up of the electronic states", "method": {"name": "r²SCAN, with Löwdin's projections of the states", "program": "our DFT code", "known_error": "In our tests on 61 crystals, our DFT code and VASP agreed within 0.05 eV on a centre and 1 point on a share nine times in ten, but another choice of orbitals often changes a share by 10 to 60% of itself, and typically moves a centre by 0.1 eV, or by 0.3 for an early metal's d and 0.7 for a metal's p."}, "notes": ["Our DFT code projects the states on free atoms' orbitals, made orthogonal by Löwdin's method, and our own script averages over energy, so counts and shares are approximate.", "A shell's centre is the mean energy of the middle 80% of its filled states, over all its element's atoms, and its marks are the means around their 10% and 90% points. Its count includes its share of the bonds, so a formally empty shell has one too.", "Energies are from the Fermi level, and states are counted down to −12 eV, or −17 for Ce 5d and U 6d. A shell may have gaps between its marks, so its centre is a mean and needn't be a level. Weight in a distant band can pull a mark far out, and the centre too.", "In reality the 5f states of U are much changed by spin–orbit coupling and by correlation, which are left out, so their figures are only a rough guide.", "Densities of states are of both spins, and are converged to about 5%, except beside narrow peaks and in dips. Those at the Fermi level are averaged over about 0.1 eV, so beside a steep edge they take in its tail.", "The rest of the states lies in shells that aren't named, such as most elements' outer s, or in no orbital, as between the atoms. Most metals' empty p shells aren't projected on, so their neighbours' counts and shares take in part of that weight.", "The d shells of Ce and U are wide enough to take in part of the neighbours' states, so their weight in the filled states and at the Fermi level can be too high.", "These states are calculated without spin–orbit coupling, which would split Ce 4f and Os 5d.", "The remaining notes are on the crystal's structure and ground state.", "r²SCAN leaves the 4f electron of trivalent Ce at the Fermi level, which can make an insulator a metal. A partly filled 4f shell has several states in r²SCAN, and a calculation can end in one that is up to 0.1 eV per atom above the lowest.", "DFT can miss strong correlation in the 5f bands of uranium, so the real states at the Fermi level may be quite different."], "values": {"filled_shells": {"Ce 5d": {"electrons_per_atom": 2.4, "centre_eV": -2.61, "lower_mark_eV": -4.7, "upper_mark_eV": -0.7}, "Ce 4f": {"electrons_per_atom": 1.1, "centre_eV": -0.96, "lower_mark_eV": -2.9, "upper_mark_eV": -0.1}, "U 6d": {"electrons_per_atom": 3.4, "centre_eV": -3.25, "lower_mark_eV": -5.4, "upper_mark_eV": -0.7}, "U 5f": {"electrons_per_atom": 2.9, "centre_eV": -1.94, "lower_mark_eV": -3.7, "upper_mark_eV": -0.4}, "Os 5d": {"electrons_per_atom": 6.7, "centre_eV": -2.82, "lower_mark_eV": -4.6, "upper_mark_eV": -1.0}}, "states_at_the_fermi_level_per_eV_per_atom": 1.03, "mean_states_per_eV_per_atom_in_ranges_from_the_fermi_level": {"−1.5 to 0 eV": 0.92, "−0.3 to 0 eV": 0.76, "0 to 0.3 eV": 2.66, "0 to 1.5 eV": 4.2}, "shares_at_the_fermi_level_percent": {"Ce 4f": 45, "U 5f": 22, "Ce 5d": 10, "Os 5d": 9, "U 6d": 7, "the rest": 7}, "states_at_the_fermi_level_per_eV_per_atom_of_its_element": {"Ce 5d": 0.31, "Ce 4f": 1.39, "U 6d": 0.44, "U 5f": 1.35, "Os 5d": 0.19}}, "structure": {"cell": {"a": 5.788, "c": 12.231}, "sites": [["Ce", "6c", 0, 0, 0.3791], ["U", "3a", 0, 0, 0], ["Os", "9d", 0.5, 0, 0.5]], "relaxed_in": "r²SCAN", "starting_structure": "a guess, made by putting other elements into another crystal's structure, and relaxing or resizing it with learned potentials"}, "ground_state": {"method": "r²SCAN", "program": "our DFT code", "energy_above_hull_meV_per_atom": 0, "magnetic_order": "none"}, "notes_on_the_results": {"notes": ["Within 1.5 eV of the Fermi level the density of states, per eV and atom and averaged over about 0.1 eV, is highest (7.84) at +0.65 eV. It stays above half of that from +0.28 to +1.03 eV. Within 1.5 eV of the Fermi level it is lowest (0.71) at −0.20 eV."]}, "run_times": {"this_property": ["Our DFT code, r²SCAN single point with density of states (6 atoms, 8×8×8 k-mesh, 14×14×14 k-mesh for the density of states): 23 s on 16 vCPUs (Intel Xeon)."]}}